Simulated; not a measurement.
{"material": "Pnma PtSi(100) on I4mm Pb₂ZrTiO₆(110) [perovskite (100)]", "family": "metals on semiconductors and insulators", "design": {"substrate": "Pb2ZrTiO6", "film": "PtSi", "fit": 1}, "method": "One abrupt interface between two stoichiometric slabs in vacuum, at 0 K, with the film strained to the substrate. Indices are on the axes of each space group's standard setting. Each crystal was relaxed beforehand in r²SCAN+rVV10 in VASP. The learned potential PET-MAD ranked its faces and endings, and with D3 chose the arrangement, and but for magnetic metals and some other magnets set the film's thinning and inner displacements and each slab's far face, which DFT holds as they are. r²SCAN+rVV10 in our DFT code (PAW, 480 eV, dipole correction) relaxed up to 6 Å on each side of the interface, and the same atoms of each slab alone, for up to three pairs of endings. The values are those of the pair with the highest work of separation less the cost of its two cuts, which is the potential's less what the bare slabs gain in DFT. Band edges are those of the unstrained bulk crystals in HSE06, plus any spin–orbit shift, lined up by the atoms' potentials in each slab's middle, and followed to the interface along any field there. The spin–orbit shifts of Pb₂ZrTiO₆ are HSE06's own, on that build. They're how far the whole zone's edges move, against the mean potential, when the coupling is turned on.", "check_against_measurements": {"summary": "The barriers were compared with published measurements on 249 pairs, whatever face was measured and with a pair's two barriers related by its measured gap, and were 0.45 eV off for electrons and 0.53 for holes (root mean square), with the largest misses on wide gaps. Their differences between two substrates under one metal beat predicting none, though for electrons only narrowly without the gaps of over 5 eV, but those between two metals on one substrate didn't: they were 0.44 eV off against 0.38, though 70% of those measured at 0.2 eV or more had the right sign. The works were compared with those of 62 pairs, mostly from liquid drops on ceramics or glass and then raised by 28% (the median by which the solid metals' calculated surface energies exceed their liquids' measured surface tensions), and were 0.76 J/m² too high on average, most of all on nitrides, SiC and diamond, and their differences were worse than predicting none (1.04 against 0.54 J/m²). The dipole is unchecked. Where two metals' barriers were calculated to differ by 0.65 eV or more, the measured difference was typically a third of that, so a ranking of metals is the calculation's, and may not hold in real contacts. The 25 electron barriers that were calculated at 0.6 eV or less, with 1.5 eV or more for holes, were 0.5 eV too low on average. About a fifth of the library was added after this comparison: most of its magnets, ordered alloys and semimetals, every crystal of over 24 atoms, and those with Pr, Nd or a noble gas. Eleven electron barriers with those metals, seven of them Cr's, were then 0.77 eV off, or 0.43 without Cr on BN, which was 2.2 eV too low. Three more were stopped unfinished.", "properties": {"electron barrier": {"bar": "missed, with an error in a change of substrate of 0.63 eV, against a bar of 0.40 and 1.31 for predicting no change", "least_change_taken_as_resolved": "0.65 eV"}, "hole barrier": {"bar": "missed, with an error in a change of substrate of 0.80 eV, against a bar of 0.40 and 1.71 for predicting no change", "least_change_taken_as_resolved": "0.8 eV"}}, "failed": {"a barrier's change between two metals on one substrate": "an error of 0.44 eV, against a bar of 0.40 and 0.38 for predicting no change", "work of separation": "an error in a change of 1.04 J/m², against a bar of 0.45 and 0.54 for predicting no change"}}, "known_limit": "Against measurements of liquid metals on crystals with a gap, this method's works of separation did worse than predicting no change. They are those of ideal, clean faces, and can be many times the measured ones, above all on diamond, SiC and nitrides. Our DFT code often warns that a k-mesh, which is shifted off Γ, lacks the crystal's symmetry. For 107 bulk crystals with that warning, the HSE06 gaps were within 0.1 eV of VASP's. Its effect on the slabs is untested.", "warnings": ["Pb₂ZrTiO₆ is a small ordered cell, which stands for a crystal whose mixed atoms are usually disordered. Its gap and band edges may differ from a random one's by a few tenths of an eV.", "Nothing tests how far the two crystals would react in time, or whether this interface could be grown. Other faces, endings or oxygen contents can give very different values."], "caution": "Some of these results are doubtful; see the notes after them.", "substrate": {"formula": "Pb2ZrTiO6", "space_group": "I4mm", "lattice_lengths_A": [5.683, 5.683, 8.287], "face": "(110)", "cells_in_the_ending": 1, "outer_planes_before_relaxing": "ZrTiO₄, Pb₂O₂ at 2.0 Å", "on_the_relaxed_bare_face": "each element's outermost atom lies at a depth of 0.0 Å for O, 0.2 Å for Zr, 0.3 Å for Ti and 1.7 Å for Pb", "hse06_gap_eV": 3.11, "r2scan_rvv10_gap_without_spin_orbit_coupling_eV": 2.58, "spin_orbit_coupling_included": true, "bare_ionisation_energy_eV": 5.91, "bare_electron_affinity_eV": 2.8}, "film": {"formula": "PtSi", "space_group": "Pnma", "lattice_lengths_A": [5.611, 3.606, 5.932], "face": "(100)", "cells_in_the_ending": 1, "outer_planes_before_relaxing": "Si, Pt₂ at 1.0 Å, Si at 2.0 Å, Si at 2.8 Å", "on_the_relaxed_bare_face": "each element's outermost atom lies at a depth of 0.0 Å for Si and 0.9 Å for Pt", "note": "The lattice lengths are the unstrained crystal's, and the bare levels the strained film's.", "bare_work_function_eV": 5.09}, "fit": "5 cells of PtSi(100) on 3 of Pb₂ZrTiO₆(110), with [001] along [1-11], in 99.9 Å² and 250 atoms; the film is strained by −1.7% and −5.0% in the plane and +3.9% along its normal", "values": {"electron_barrier_eV": 0.39, "hole_barrier_eV": 2.72, "work_of_separation_J_per_m2": 2.01, "shortest_distance_across_A": 1.67, "interface_dipole_eV": 1.9}, "standard_errors": {}, "definitions": {"electron_barrier_eV": "The substrate's conduction edge less the Fermi level.", "hole_barrier_eV": "The Fermi level less the substrate's valence edge.", "work_of_separation_J_per_m2": "The energy to part the interface into two relaxed slabs, with the film still strained.", "shortest_distance_across_A": "The shortest distance between an atom of the substrate and one of the film.", "interface_dipole_eV": "How far joining raises the film's levels against the substrate's, from where a common vacuum level puts them."}, "search": ["the learned potential PET-MAD, with D3's dispersion, relaxed 32 placings of 2 pairs of endings, and has a work of separation of 2.08 J/m² for this one", "Pb₂ZrTiO₆ ends, before relaxing and in one cell of its face, in ZrTiO₄, Pb₂O₂ at 2.0 Å", "PtSi ends, before relaxing and in one cell of its face, in Si, Pt₂ at 1.0 Å, Si at 2.0 Å, Si at 2.8 Å", "Pb₂ZrTiO₆'s indices are on its ordered cell's axes, and its (110) is the (100) face of its parent perovskite"], "other_endings": ["in the same DFT with Pb₂ZrTiO₆ ending in Pb₂O₂, ZrTiO₄ at 2.1 Å, which ranks 0.47 J/m² behind: electron barrier 1.07 eV, hole barrier 2.04 eV, dipole +1.53 eV and work of separation 1.56 J/m², with a bare ionisation energy of 5.60 eV for Pb₂ZrTiO₆ and Si–O nearest across (its joined cell's furthest atom, of Si, moved 1.92 Å; less sure, for a rearranged joined cell)"], "bonding": "shortest distance across 1.67 Å (Si–O, the film's atom first); contacts within 1.17 times their covalent radii and 0.7 Å of both atoms' shortest: Si–O 5.0 per nm² at 1.67–1.70 Å, Pt–Ti 3.0 per nm² at 2.81–2.95 Å, Pt–Zr 6.0 per nm² at 2.83–3.58 Å", "structure": {"cell_A": [[5.772, 0.0, 0.0], [-0.53, 17.308, 0.0], [0.0, 0.0, 48.0]], "symbols": "O Pb Pb O Zr Ti O O O O O Pb Pb O Zr Ti O O O O O Pb Pb O Zr Ti O O O O O Pb Pb O Zr Ti O O O O O Pb Pb O Zr Ti O O O O O Pb Pb O Zr Ti O O O O O Pb Pb O Zr Ti O O O O O Pb Pb O Zr Ti O O O O O Pb Pb O Zr Ti O O O O O Pb Pb O Zr Ti O O O O O Pb Pb O Zr Ti O O O O O Pb Pb O Zr Ti O O O O O Pb Pb O Zr Ti O O O O O Pb Pb O Zr Ti O O O O O Pb Pb O Zr Ti O O O O Si Pt Pt Si Si Pt Pt Si Si Pt Pt Si Si Pt Pt Si Si Pt Pt Si Si Pt Pt Si Si Pt Pt Si Si Pt Pt Si Si Pt Pt Si Si Pt Pt Si Si Pt Pt Si Si Pt Pt Si Si Pt Pt Si Si Pt Pt Si Si Pt Pt Si Si Pt Pt Si Si Pt Pt Si Si Pt Pt Si Si Pt Pt Si Si Pt Pt Si Si Pt Pt Si Si Pt Pt Si Si Pt Pt Si Si Pt Pt Si Si Pt Pt Si", "substrate_atoms": 150, "positions_from_the_learned_potential_A": [[4.8, 1.56, 7.24], [4.1, 3.86, 7.34], [1.29, 1.42, 7.27], [1.71, 3.7, 7.37], [4.5, 1.13, 9.23], [1.47, 4.09, 9.19], [3.43, 2.86, 9.29], [-0.03, 5.16, 9.13], [2.82, 5.53, 9.16], [0.63, 2.26, 9.33], [1.75, 3.92, 11.2], [1.43, 1.33, 11.35], [4.19, 4.09, 11.29], [4.72, 1.11, 11.32], [1.51, 4.14, 13.28], [4.49, 1.24, 13.28], [0.11, 5.5, 13.28], [3.18, 2.52, 13.28], [0.28, 2.45, 13.28], [3.16, 5.42, 13.28], [4.69, 1.05, 15.23], [4.25, 4.28, 15.29], [1.45, 1.39, 15.29], [1.72, 3.93, 15.35], [4.48, 1.25, 17.3], [1.52, 4.12, 17.3], [3.08, 2.61, 17.3], [0.2, 5.4, 17.3], [3.07, 5.33, 17.3], [0.36, 2.53, 17.3], [1.72, 3.93, 19.25], [1.45, 1.39, 19.31], [4.25, 4.28, 19.31], [4.69, 1.05, 19.37], [1.53, 4.14, 21.3], [4.52, 1.29, 21.3], [0.1, 5.51, 21.46], [3.12, 2.51, 21.21], [0.22, 2.52, 21.3], [3.16, 5.42, 21.27], [4.38, 1.17, 23.2], [4.38, 4.33, 23.21], [1.86, 1.35, 23.21], [1.92, 3.86, 23.39], [4.71, 1.02, 25.28], [1.3, 3.95, 25.2], [2.8, 2.04, 25.55], [0.23, 5.41, 25.04], [3.01, 5.12, 25.6], [0.08, 2.65, 24.96], [4.62, 7.33, 7.24], [3.92, 9.63, 7.34], [1.12, 7.19, 7.27], [1.54, 9.47, 7.37], [4.32, 6.9, 9.23], [1.3, 9.86, 9.19], [3.26, 8.63, 9.29], [-0.21, 10.93, 9.13], [2.64, 11.3, 9.16], [0.45, 8.03, 9.33], [1.57, 9.69, 11.2], [1.26, 7.1, 11.35], [4.01, 9.86, 11.29], [4.54, 6.88, 11.32], [1.33, 9.91, 13.28], [4.32, 7.01, 13.28], [-0.07, 11.27, 13.28], [3.0, 8.28, 13.28], [0.1, 8.22, 13.28], [2.98, 11.19, 13.28], [4.51, 6.82, 15.23], [4.07, 10.05, 15.29], [1.27, 7.16, 15.29], [1.54, 9.7, 15.35], [4.31, 7.02, 17.3], [1.34, 9.89, 17.3], [2.9, 8.38, 17.3], [0.03, 11.17, 17.3], [2.9, 11.1, 17.3], [0.18, 8.3, 17.3], [1.54, 9.7, 19.25], [1.27, 7.16, 19.31], [4.07, 10.05, 19.31], [4.51, 6.82, 19.37], [1.35, 9.87, 21.33], [4.35, 7.03, 21.35], [-0.08, 11.24, 21.48], [2.96, 8.24, 21.34], [0.03, 8.26, 21.39], [2.98, 11.16, 21.28], [4.16, 6.76, 23.42], [4.18, 10.17, 23.23], [1.74, 7.16, 23.44], [1.7, 9.76, 23.43], [4.68, 6.88, 25.53], [1.1, 9.96, 25.25], [2.81, 8.11, 25.54], [-0.14, 11.22, 25.05], [2.59, 11.39, 25.57], [0.07, 8.4, 25.07], [4.45, 13.1, 7.24], [3.75, 15.4, 7.34], [0.94, 12.96, 7.27], [1.36, 15.24, 7.37], [4.14, 12.67, 9.23], [1.12, 15.63, 9.19], [3.08, 14.4, 9.29], [-0.38, 16.7, 9.13], [2.46, 17.07, 9.16], [0.27, 13.8, 9.33], [1.39, 15.45, 11.2], [1.08, 12.87, 11.35], [3.83, 15.63, 11.29], [4.37, 12.65, 11.32], [1.15, 15.67, 13.28], [4.14, 12.78, 13.28], [-0.25, 17.03, 13.28], [2.82, 14.05, 13.28], [-0.08, 13.99, 13.28], [2.8, 16.96, 13.28], [4.34, 12.59, 15.23], [3.89, 15.82, 15.29], [1.09, 12.93, 15.29], [1.36, 15.47, 15.35], [4.13, 12.79, 17.3], [1.17, 15.66, 17.3], [2.73, 14.15, 17.3], [-0.15, 16.94, 17.3], [2.72, 16.87, 17.3], [0.0, 14.07, 17.3], [1.36, 15.47, 19.25], [1.09, 12.93, 19.31], [3.89, 15.82, 19.31], [4.34, 12.59, 19.37], [1.15, 15.67, 21.26], [4.15, 12.81, 21.31], [-0.24, 17.06, 21.39], [2.78, 13.98, 21.22], [-0.13, 13.99, 21.32], [2.8, 16.93, 21.26], [3.98, 12.64, 23.38], [4.0, 15.78, 23.15], [1.45, 12.91, 23.32], [1.56, 15.3, 23.26], [4.45, 12.91, 25.47], [1.2, 15.81, 25.07], [2.78, 14.27, 25.63], [-0.09, 17.03, 24.75], [2.79, 16.81, 24.98], [0.05, 14.22, 25.08], [3.51, 6.43, 40.76], [4.77, 8.18, 39.87], [1.36, 6.45, 39.74], [2.59, 8.21, 38.84], [5.48, 6.5, 37.98], [4.09, 8.22, 36.91], [1.93, 6.44, 36.83], [0.53, 8.15, 35.91], [3.51, 6.43, 35.0], [4.79, 8.17, 34.02], [1.28, 6.48, 33.95], [2.57, 8.22, 32.96], [5.49, 6.51, 32.11], [4.13, 8.24, 31.13], [1.96, 6.46, 31.15], [0.57, 8.14, 30.05], [3.43, 6.45, 29.31], [4.71, 8.04, 28.24], [1.28, 6.45, 28.2], [2.54, 8.12, 27.19], [3.4, 9.89, 40.76], [4.67, 11.64, 39.87], [1.25, 9.91, 39.74], [2.48, 11.67, 38.84], [5.37, 9.97, 37.98], [3.98, 11.68, 36.91], [1.82, 9.9, 36.83], [0.43, 11.61, 35.91], [3.4, 9.89, 35.0], [4.69, 11.63, 34.02], [1.18, 9.94, 33.95], [2.46, 11.68, 32.96], [5.46, 9.97, 32.07], [4.03, 11.67, 31.13], [1.87, 9.91, 30.93], [0.46, 11.61, 30.03], [3.43, 9.87, 29.02], [4.58, 11.74, 28.22], [1.18, 9.83, 28.04], [2.4, 11.61, 27.23], [3.29, 13.35, 40.76], [4.56, 15.1, 39.87], [1.15, 13.38, 39.74], [2.38, 15.13, 38.84], [5.26, 13.43, 37.98], [3.88, 15.14, 36.91], [1.71, 13.36, 36.83], [0.32, 15.07, 35.91], [3.3, 13.35, 35.0], [4.58, 15.09, 34.02], [1.07, 13.4, 33.95], [2.35, 15.14, 32.96], [5.28, 13.44, 32.09], [3.91, 15.18, 31.16], [1.76, 13.36, 31.14], [0.41, 15.08, 30.09], [3.25, 13.34, 29.28], [4.56, 14.99, 28.32], [1.09, 13.3, 28.23], [2.52, 14.82, 27.2], [3.19, 16.81, 40.76], [4.99, 1.26, 39.87], [1.04, 16.84, 39.74], [2.8, 1.29, 38.84], [5.16, 16.89, 37.98], [4.3, 1.3, 36.91], [1.61, 16.83, 36.83], [0.75, 1.23, 35.91], [3.19, 16.81, 35.0], [5.0, 1.24, 34.02], [0.96, 16.87, 33.95], [2.78, 1.29, 32.96], [-0.5, 16.92, 32.03], [4.38, 1.29, 31.06], [1.66, 16.9, 30.86], [0.77, 1.24, 29.87], [3.16, 16.78, 28.94], [4.93, 1.24, 28.1], [1.04, 16.69, 27.78], [2.53, 1.45, 27.11], [3.61, 2.96, 40.76], [4.88, 4.72, 39.87], [1.47, 2.99, 39.74], [2.69, 4.75, 38.84], [5.58, 3.04, 37.98], [4.2, 4.76, 36.91], [2.03, 2.98, 36.83], [0.64, 4.69, 35.91], [3.61, 2.96, 35.0], [4.9, 4.7, 34.02], [1.39, 3.02, 33.95], [2.67, 4.76, 32.96], [5.67, 3.0, 32.06], [4.24, 4.73, 31.19], [2.1, 2.9, 30.95], [0.71, 4.69, 30.14], [3.63, 2.98, 29.03], [4.83, 4.86, 28.35], [1.38, 3.23, 28.06], [2.8, 4.93, 27.24]], "relaxed_positions_A": [[4.8, 1.56, 7.24], [4.1, 3.86, 7.34], [1.29, 1.42, 7.27], [1.71, 3.7, 7.37], [4.5, 1.13, 9.23], [1.47, 4.09, 9.19], [3.43, 2.86, 9.29], [-0.03, 5.16, 9.13], [2.82, 5.53, 9.16], [0.63, 2.26, 9.33], [1.75, 3.92, 11.2], [1.43, 1.33, 11.35], [4.19, 4.09, 11.29], [4.72, 1.11, 11.32], [1.51, 4.14, 13.28], [4.49, 1.24, 13.28], [0.11, 5.5, 13.28], [3.18, 2.52, 13.28], [0.28, 2.45, 13.28], [3.16, 5.42, 13.28], [4.69, 1.05, 15.23], [4.25, 4.28, 15.29], [1.45, 1.39, 15.29], [1.72, 3.93, 15.35], [4.48, 1.25, 17.3], [1.52, 4.12, 17.3], [3.08, 2.61, 17.3], [0.2, 5.4, 17.3], [3.07, 5.33, 17.3], [0.36, 2.53, 17.3], [1.72, 3.93, 19.25], [1.45, 1.39, 19.31], [4.25, 4.28, 19.31], [4.69, 1.05, 19.37], [1.54, 4.14, 21.3], [4.52, 1.29, 21.32], [0.11, 5.51, 21.47], [3.13, 2.51, 21.19], [0.23, 2.52, 21.29], [3.17, 5.41, 21.25], [4.38, 1.19, 23.2], [4.38, 4.29, 23.22], [1.85, 1.34, 23.23], [1.93, 3.88, 23.39], [4.73, 1.02, 25.3], [1.31, 3.96, 25.19], [2.81, 2.04, 25.51], [0.22, 5.41, 24.98], [3.0, 5.14, 25.58], [0.1, 2.65, 24.91], [4.62, 7.33, 7.24], [3.92, 9.63, 7.34], [1.12, 7.19, 7.27], [1.54, 9.47, 7.37], [4.32, 6.9, 9.23], [1.3, 9.86, 9.19], [3.26, 8.63, 9.29], [-0.21, 10.93, 9.13], [2.64, 11.3, 9.16], [0.45, 8.03, 9.33], [1.57, 9.69, 11.2], [1.26, 7.1, 11.35], [4.01, 9.86, 11.29], [4.54, 6.88, 11.32], [1.33, 9.91, 13.28], [4.32, 7.01, 13.28], [-0.07, 11.27, 13.28], [3.0, 8.28, 13.28], [0.1, 8.22, 13.28], [2.98, 11.19, 13.28], [4.51, 6.82, 15.23], [4.07, 10.05, 15.29], [1.27, 7.16, 15.29], [1.54, 9.7, 15.35], [4.31, 7.02, 17.3], [1.34, 9.89, 17.3], [2.9, 8.38, 17.3], [0.03, 11.17, 17.3], [2.9, 11.1, 17.3], [0.18, 8.3, 17.3], [1.54, 9.7, 19.25], [1.27, 7.16, 19.31], [4.07, 10.05, 19.31], [4.51, 6.82, 19.37], [1.35, 9.88, 21.33], [4.35, 7.02, 21.39], [-0.08, 11.24, 21.48], [2.96, 8.24, 21.33], [0.04, 8.26, 21.38], [2.99, 11.16, 21.26], [4.17, 6.77, 23.39], [4.17, 10.14, 23.24], [1.69, 7.14, 23.42], [1.7, 9.77, 23.43], [4.67, 6.89, 25.53], [1.1, 9.96, 25.23], [2.8, 8.12, 25.5], [-0.15, 11.22, 25.02], [2.58, 11.4, 25.54], [0.07, 8.41, 25.01], [4.45, 13.1, 7.24], [3.75, 15.4, 7.34], [0.94, 12.96, 7.27], [1.36, 15.24, 7.37], [4.14, 12.67, 9.23], [1.12, 15.63, 9.19], [3.08, 14.4, 9.29], [-0.38, 16.7, 9.13], [2.46, 17.07, 9.16], [0.27, 13.8, 9.33], [1.39, 15.45, 11.2], [1.08, 12.87, 11.35], [3.83, 15.63, 11.29], [4.37, 12.65, 11.32], [1.15, 15.67, 13.28], [4.14, 12.78, 13.28], [-0.25, 17.03, 13.28], [2.82, 14.05, 13.28], [-0.08, 13.99, 13.28], [2.8, 16.96, 13.28], [4.34, 12.59, 15.23], [3.89, 15.82, 15.29], [1.09, 12.93, 15.29], [1.36, 15.47, 15.35], [4.13, 12.79, 17.3], [1.17, 15.66, 17.3], [2.73, 14.15, 17.3], [-0.15, 16.94, 17.3], [2.72, 16.87, 17.3], [0.0, 14.07, 17.3], [1.36, 15.47, 19.25], [1.09, 12.93, 19.31], [3.89, 15.82, 19.31], [4.34, 12.59, 19.37], [1.16, 15.68, 21.27], [4.15, 12.8, 21.33], [-0.24, 17.06, 21.39], [2.79, 13.99, 21.2], [-0.12, 13.99, 21.31], [2.8, 16.94, 21.24], [3.99, 12.66, 23.37], [4.01, 15.76, 23.18], [1.4, 12.91, 23.32], [1.57, 15.3, 23.25], [4.44, 12.91, 25.48], [1.2, 15.8, 25.06], [2.75, 14.27, 25.6], [-0.09, 17.03, 24.72], [2.8, 16.82, 24.97], [0.02, 14.23, 25.02], [3.46, 6.43, 40.77], [4.73, 8.18, 39.87], [1.32, 6.46, 39.75], [2.55, 8.21, 38.84], [5.44, 6.51, 37.99], [4.05, 8.22, 36.92], [1.89, 6.44, 36.84], [0.49, 8.15, 35.91], [3.47, 6.43, 35.01], [4.75, 8.17, 34.03], [1.24, 6.49, 33.95], [2.52, 8.22, 32.97], [5.44, 6.5, 32.12], [4.1, 8.22, 31.14], [1.92, 6.44, 31.15], [0.53, 8.13, 30.04], [3.4, 6.45, 29.31], [4.67, 8.05, 28.22], [1.26, 6.48, 28.18], [2.53, 8.13, 27.15], [3.36, 9.89, 40.77], [4.62, 11.65, 39.87], [1.21, 9.92, 39.75], [2.44, 11.68, 38.84], [5.33, 9.97, 37.99], [3.94, 11.69, 36.92], [1.78, 9.91, 36.84], [0.39, 11.61, 35.91], [3.36, 9.89, 35.01], [4.64, 11.63, 34.03], [1.13, 9.95, 33.95], [2.42, 11.68, 32.97], [5.4, 9.96, 32.09], [4.0, 11.66, 31.15], [1.83, 9.89, 30.96], [0.43, 11.6, 30.03], [3.42, 9.87, 29.07], [4.54, 11.75, 28.22], [1.17, 9.82, 28.03], [2.39, 11.6, 27.2], [3.25, 13.35, 40.77], [4.52, 15.11, 39.87], [1.11, 13.38, 39.75], [2.33, 15.14, 38.84], [5.22, 13.43, 37.99], [3.84, 15.15, 36.92], [1.67, 13.37, 36.84], [0.28, 15.08, 35.91], [3.25, 13.35, 35.01], [4.54, 15.09, 34.03], [1.03, 13.41, 33.95], [2.31, 15.15, 32.97], [5.24, 13.43, 32.11], [3.9, 15.16, 31.18], [1.71, 13.35, 31.15], [0.38, 15.07, 30.07], [3.21, 13.34, 29.29], [4.52, 14.97, 28.31], [1.06, 13.27, 28.21], [2.48, 14.82, 27.18], [3.15, 16.81, 40.77], [4.94, 1.26, 39.87], [1.0, 16.84, 39.75], [2.76, 1.29, 38.84], [5.12, 16.89, 37.99], [4.26, 1.3, 36.92], [1.57, 16.83, 36.84], [0.71, 1.23, 35.91], [3.15, 16.81, 35.01], [4.96, 1.25, 34.03], [0.92, 16.87, 33.95], [2.74, 1.3, 32.97], [-0.55, 16.91, 32.05], [4.36, 1.27, 31.07], [1.63, 16.88, 30.89], [0.75, 1.2, 29.83], [3.14, 16.75, 28.97], [4.83, 1.26, 28.12], [1.02, 16.73, 27.82], [2.54, 1.47, 27.09], [3.57, 2.97, 40.77], [4.84, 4.72, 39.87], [1.42, 3.0, 39.75], [2.65, 4.75, 38.84], [5.54, 3.05, 37.99], [4.15, 4.76, 36.92], [1.99, 2.98, 36.84], [0.6, 4.69, 35.91], [3.57, 2.97, 35.01], [4.86, 4.71, 34.03], [1.35, 3.02, 33.95], [2.63, 4.76, 32.97], [5.62, 2.98, 32.08], [4.21, 4.7, 31.21], [2.05, 2.88, 30.97], [0.68, 4.67, 30.13], [3.58, 3.0, 29.08], [4.79, 4.87, 28.36], [1.36, 3.23, 28.04], [2.78, 4.94, 27.23]], "largest_force_eV_per_A": 0.02}, "notes_on_the_results": {"warnings": ["The comparison with measurements had no search of the whole zone, and took every spin–orbit shift from r²SCAN, so it doesn't test how the edges of Pb₂ZrTiO₆ are found here."]}, "run_times": ["structure search with the learned potential PET-MAD and D3 (250 atoms): 665 s on 16 vCPUs (AMD EPYC).", "r²SCAN+rVV10 potentials and edges of a bulk crystal in our DFT code (10 atoms): 7 s on 16 vCPUs (AMD EPYC).", "HSE06 band edges of a bulk crystal in our DFT code (10 atoms): 39 s on 16 vCPUs (Intel Xeon).", "r²SCAN+rVV10 relaxation of a slab in our DFT code, 5 runs (100 to 250 atoms): 231 to 2,937 s each on 16 vCPUs (AMD EPYC, Intel Xeon).", "r²SCAN+rVV10 single point of a slab in our DFT code, 2 runs (250 atoms): 395 to 556 s each on 60 vCPUs (Intel Xeon).", "r²SCAN+rVV10 single point of a slab in our DFT code, 3 runs (100 to 150 atoms): 81 to 214 s each on 16 vCPUs (AMD EPYC).", "HSE06 band edges of Pb₂ZrTiO₆, at listed points and over the zone, in our DFT code (10 atoms): 21 s on 16 vCPUs (AMD EPYC).", "HSE06 band edges of Pb₂ZrTiO₆ over the zone, without and with spin–orbit coupling, each started from r²SCAN, in our DFT code (10 atoms): 351 s on 16 vCPUs (Intel Xeon)."]}